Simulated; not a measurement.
{"reaction": "Al(N(CH3)2)3 + H → Al(CH3NCH2)(N(CH3)2)2 + H2", "what": "Abstraction in the gas: H takes H from C.", "about": "One reaction of two uncharged molecules in the gas. The first is a precursor for atomic layer or chemical vapour deposition, a fragment of one or the product of its earlier exchanges, and the other a co-reactant, etchant, by-product or radical that it may meet. Such reactions run where doses overlap, and are only analogues of those on a surface. The reaction was listed by rule, so the same pair may react faster in another way, and its molecules may never have been made. Each is taken as a monomer, though some, such as BH3 and many of Al's, dimerise. Formulas show which atoms are joined, and no multiple bonds.", "method": {"program": "PySCF 2.15.1, in Gaussian basis sets with density fitting. Elements beyond Kr have scalar-relativistic core potentials, and lighter ones no relativity.", "search": "The learned potential OrbMol-v2 searched each molecule's shapes, conformers and spins. It sought the path from random guesses with the bonds half made, and by drawing the free molecules together, and followed each saddle down on both sides. Isomers of one complex are taken to interconvert freely.", "structures": "The lowest few forms of each molecule and the lowest path's saddles were relaxed in ωB97X-D3(BJ), in def2-TZVP with def2-SVP on C and H. So were that path's intermediates, and the reactants' complex and the deepest one where the potential binds them by over 34 kJ/mol, in one whole spin. That functional also gave the harmonic vibrations (by finite differences), the dipoles, the Mayer bond orders and the Hirshfeld charges, whose free atoms are spherical, spin-restricted Hartree–Fock ones.", "energies": "Single points on those structures in def2-TZVPD, with no counterpoise correction. ωB97M-V is the main method, and each molecule has the spin that is lowest in it. Open shells are unrestricted, and so is a singlet saddle, pair's complex or molecule with a partly filled d shell, where ωB97X-D3(BJ) finds that lower. Those states were tested for stability only in that functional, from which the others start. The d⁰ molecules of Cr, Ru and Os were tested too, unless a doubt says otherwise, but are taken as open shells only where all four functionals prefer that by 8 kJ/mol or more, since exact exchange favours it. Other singlet molecules are restricted and untested. r²SCAN has no exact exchange, and usually puts barriers too low. Spin–orbit coupling is left out, but for the levels of free O, OH and halogen atoms, which are from separate first-order PBE0 runs in our DFT code.", "thermal_terms": "Ideal gases at 1 bar, of rigid rotors with unscaled harmonic vibrations, each in one conformer. The entropy of modes under about 100 cm⁻¹ is damped by Grimme's formula. All the methods share these terms.", "rates": "Transition-state theory from the free reactants over each saddle, with Eckart's tunnelling. That is in series with their meeting, as hard spheres 5 Å across, and with the products' parting, by detailed balance with such a meeting (or for a single product, with its falling apart at kT/h). They're forward rates, in the limit of high pressure, with any complex in a steady state. An error of 10 kJ/mol changes one eightfold at 300 °C. The shared entropies' error can be tenfold too, and isn't in the spread."}, "known_errors": ["Against measurements on small molecules, ωB97M-V missed three of our five marks. Its reaction enthalpies are off by 7 kJ/mol on average (8%) in 27 cases with no transition metal, which passed, and by 20 (24%) in 14 with one, which missed. Its 16 rates of abstraction are off threefold on average, which passed. Its 12 other rates are off twentyfold, and their changes between like cases by 106%, which missed. The worst are its only two of transition metals: Ti(NMe2)4 with NH3 is ten million times too slow, for no known reason, and Fe(CO)4 with H2, which changes spin, 20,000 times too fast. Its 20 activation energies are off by 7 kJ/mol (42%), which missed. In that order CCSD(T), which lacks that Ti case, is off by 6%, 16%, elevenfold, eightfold and 21%. Four more cases have no calculated rate. Nearly all the rates are of silanes and germanes, and none is of Mo, W, Ru, Rh or Ir, nor of an exchange between centres, a silylation, an addition to an oxo or a transfer of O.", "In 47 random cases with a rate, most of them small, a separate search from other random starts gave one over ten times higher in 1 (2%), by 300,000 times, and over ten times lower in 2.", "DFT refines only the potential's lowest saddle for a stage, unless that fails. "], "molecules": {"Al(N(CH3)2)3": {"spin": "singlet", "reacting_bonds": ["C–H 1.11 Å, order 0.95"], "charges_e": ["Al +0.58", "C -0.07"], "dipole_D": 0.0, "symmetry_number": 6}, "H": {"spin": "doublet", "dipole_D": 0.0, "symmetry_number": 1}, "Al(CH3NCH2)(N(CH3)2)2": {"spin": "doublet", "charges_e": ["Al +0.59"], "dipole_D": 1.13, "symmetry_number": 1}, "H2": {"spin": "singlet", "reacting_bonds": ["H–H 0.76 Å, order 1.00"], "dipole_D": 0.0, "symmetry_number": 2}}, "reaction_enthalpy_at_298_K_kJ_mol": {"ωB97M-V": -54.3, "PW6B95-D3(BJ)": -59.5, "PBE0-D3(BJ)": -51.0, "r²SCAN-D4": -68.2, "range": "17.2 kJ/mol, 30% of their mean size", "signs": "agree"}, "of_which_zero_point_kJ_mol": -10.2, "reaction_entropy_at_298_K_J_mol_K": 38.5, "ωB97M-V_reaction_free_energy_at_1_bar_kJ_mol": {"100 °C": -68.8, "200 °C": -73.1, "300 °C": -77.5, "400 °C": -82.1}, "paths": [{"whole_spin": "doublet", "tries": 224, "path": "The lowest found. A lower one may exist.", "stages": [{"saddle_between": "the reactants' complex and the products' complex, by descents on the potential, whose saddle is like this one", "imaginary_mode_cm-1": "1114i", "enthalpy_over_the_free_reactants_at_298_K_kJ_mol": {"ωB97M-V": 10.8, "PW6B95-D3(BJ)": -0.2, "PBE0-D3(BJ)": -3.7, "r²SCAN-D4": -20.2, "range": "31.0 kJ/mol, 355% of their mean size", "signs": "differ"}, "of_which_zero_point_kJ_mol": -5.4, "entropy_at_298_K_J_mol_K": -82.9, "parting": ["C–H 1.26 Å, order 0.62"], "forming": ["H–H 1.07 Å, order 0.34"], "charge_on_the_first_reactants_atoms_e": 0.07, "spin_on_them": 0.49, "structure_Å": "Al 0.00 0.00 0.00; C -2.68 -0.57 0.82; H -3.10 -1.59 0.70; H -3.25 -0.06 1.62; H -2.86 -0.03 -0.13; N -1.26 -0.61 1.12; C -0.96 -1.33 2.30; H -1.62 -1.09 3.15; H 0.10 -1.26 2.59; H -1.15 -2.56 2.12; C 2.81 -0.09 -0.41; H 3.28 -0.54 -1.31; H 2.62 0.97 -0.63; H 3.57 -0.13 0.40; N 1.59 -0.78 -0.03; C 1.82 -2.17 0.31; H 0.87 -2.67 0.56; H 2.50 -2.28 1.18; H 2.27 -2.72 -0.53; C -1.36 2.40 -0.71; H -2.17 2.44 -1.46; H -1.82 2.19 0.27; H -0.91 3.41 -0.65; N -0.37 1.39 -1.03; C 0.29 1.65 -2.30; H -0.43 1.70 -3.13; H 0.84 2.61 -2.29; H 1.02 0.86 -2.53; H -1.31 -3.60 1.89"}], "lowest_complexes_found": [{"what": "the reactants' complex", "enthalpy_over_the_free_reactants_at_298_K_kJ_mol": {"ωB97M-V": -90.2, "PW6B95-D3(BJ)": -114.1, "PBE0-D3(BJ)": -109.9, "r²SCAN-D4": -135.0, "range": "44.8 kJ/mol, 40% of their mean size", "signs": "agree"}, "entropy_at_298_K_J_mol_K": -94.2, "parting": ["C–H 1.10 Å, order 0.95"], "forming": ["H–H 2.65 Å, order 0.00"], "other_bonds_between_the_two": ["Al–H 1.60 Å, order 0.97"], "charge_on_the_first_reactants_atoms_e": 0.19, "spin_on_them": 1.0}]}], "rates": {"°C": [100, 200, 300, 400], "log10_rate_constant_cm3_per_molecule_and_s": {"ωB97M-V": [-11.9, -11.6, -11.3, -11.0], "PW6B95-D3(BJ)": [-10.6, -10.4, -10.3, -10.2], "PBE0-D3(BJ)": [-10.3, -10.2, -10.2, -10.1], "r²SCAN-D4": [-8.7, -8.8, -8.9, -8.9], "range": [3.2, 2.8, 2.4, 2.1]}, "ωB97M-V_log10_chance_per_collision": [-3.3, -2.9, -2.7, -2.5], "ωB97M-V_limited_at_300_°C_by": "a saddle", "ωB97M-V_tunnelling_factor_at_the_highest_saddle": [2.1, 1.6, 1.4, 1.3]}, "run_times": ["search over shapes, conformers and spins, with the learned potential OrbMol-v2, 2 runs (27 to 28 atoms): 93 to 123 s each on 16 vCPUs (AMD EPYC).", "ωB97X-D3(BJ) relaxations and vibrations, and single points in four functionals, in PySCF (28 atoms): 1,302 s on 16 vCPUs (AMD EPYC).", "ωB97X-D3(BJ) relaxations and vibrations, and single points in four functionals, in PySCF, 2 runs (1 to 2 atoms): 3 to 8 s each on 4 vCPUs (AMD EPYC).", "ωB97X-D3(BJ) relaxations and vibrations, and single points in four functionals, in PySCF (27 atoms): 4,614 s on 8 vCPUs (AMD EPYC).", "search over shapes, conformers and spins, with the learned potential OrbMol-v2 (2 atoms): 12 s on 4 vCPUs (Intel Xeon).", "search for a reaction's path, with the learned potential OrbMol-v2, 2 runs (29 atoms): 992 to 1,718 s each on 16 vCPUs (AMD EPYC).", "ωB97X-D3(BJ) saddle search and vibrations, and single points in four functionals, in PySCF (29 atoms): 3,952 s on 16 vCPUs (AMD EPYC).", "ωB97X-D3(BJ) relaxation of a complex, its vibrations, and single points in four functionals, in PySCF (29 atoms): 2,609 s on 16 vCPUs (AMD EPYC)."]}